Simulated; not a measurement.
{"material": "Fm-3m LiI(100) on F-43m BeTe(100)", "family": "junctions of semiconductors and insulators", "design": {"substrate": "BeTe", "film": "LiI", "fit": 1}, "method": "One abrupt interface between two stoichiometric slabs in vacuum, at 0 K, with the film strained to the substrate. Indices are on the axes of each space group's standard setting. Each crystal was relaxed beforehand in r²SCAN+rVV10 in VASP. The learned potential PET-MAD ranked its faces and endings, and with D3 chose the arrangement, and but for magnetic metals and some other magnets set the film's thinning and inner displacements and each slab's far face, which DFT holds as they are. r²SCAN+rVV10 in our DFT code (PAW, 480 eV, dipole correction) relaxed up to 6 Å on each side of the interface, and the same atoms of each slab alone, for up to three pairs of endings. The values are those of the pair with the highest work of separation less the cost of its two cuts, which is the potential's less what the bare slabs gain in DFT. Band edges are those of the unstrained bulk crystals in HSE06, plus any spin–orbit shift from r²SCAN in VASP, lined up by the atoms' potentials in each slab's middle, and followed to the interface along any field there.", "check_against_measurements": {"summary": "The valence offsets were compared with published measurements on 103 pairs, whatever face was measured, and the conduction offsets on 40, many of them derived from measured gaps. They were 0.91 and 0.93 eV off (root mean square). Half of the valence offsets were within 0.38 eV, but 19 missed by over 1 eV, and the worst by 3.9 eV. Sorted afterwards, those with a face that is said to be made neutral by a partly filled plane, or with a warning of a field, did no better than predicting no change, and those with a gap of over 6 eV were about 1.2 eV off. The work and the dipole are unchecked. About a fifth of the library was added after this comparison: most of its magnets, ordered alloys and semimetals, every crystal of over 24 atoms, and those with Pr, Nd or a noble gas.", "properties": {"valence offset": {"bar": "missed, with a mean error in a change of 0.92 eV, against a bar of 0.35 and 1.76 for predicting no change", "least_change_taken_as_resolved": "0.95 eV"}, "conduction offset": {"bar": "missed, with a mean error in a change of 0.70 eV, against a bar of 0.35 and 1.42 for predicting no change", "least_change_taken_as_resolved": "0.95 eV"}}}, "known_limit": "Our DFT code often warns that a k-mesh, which is shifted off Γ, lacks the crystal's symmetry. For 107 bulk crystals with that warning, the HSE06 gaps were within 0.1 eV of VASP's. Its effect on the slabs is untested.", "warnings": ["Nothing tests how far the two crystals would react in time, or whether this interface could be grown. Other faces, endings or oxygen contents can give very different values."], "caution": "Some of these results are doubtful; see the notes after them.", "substrate": {"formula": "BeTe", "space_group": "F-43m", "lattice_lengths_A": [5.645, 5.645, 5.645], "face": "(100)", "cells_in_the_ending": 2, "outer_planes_before_relaxing": "Be, Te₂ at 1.4 Å, Be₂ at 2.8 Å", "on_the_relaxed_bare_face": "each element's outermost atom lies at a depth of 0.0 Å for Be and 0.1 Å for Te", "hse06_gap_eV": 2.38, "r2scan_rvv10_gap_without_spin_orbit_coupling_eV": 2.3, "spin_orbit_coupling_included": true, "bare_ionisation_energy_eV": 5.76, "bare_electron_affinity_eV": 3.38}, "film": {"formula": "LiI", "space_group": "Fm-3m", "lattice_lengths_A": [5.97, 5.97, 5.97], "face": "(100)", "cells_in_the_ending": 1, "outer_planes_before_relaxing": "LiI, LiI at 3.0 Å", "on_the_relaxed_bare_face": "each element's outermost atom lies at a depth of 0.0 Å for I and 0.3 Å for Li", "note": "The lattice lengths are the unstrained crystal's, and the bare levels the strained film's.", "hse06_gap_eV": 4.96, "r2scan_rvv10_gap_without_spin_orbit_coupling_eV": 4.96, "spin_orbit_coupling_included": true, "bare_ionisation_energy_eV": 6.13, "bare_electron_affinity_eV": 1.16}, "fit": "9 cells of LiI(100) on 10 of BeTe(100), with [01-1] along [02-1], in 159.3 Å² and 266 atoms; the film is strained by −0.3% and −0.3% in the plane and +0.5% along its normal", "values": {"valence_offset_eV": -2.04, "conduction_offset_eV": 0.54, "work_of_separation_J_per_m2": 0.38, "shortest_distance_across_A": 2.39, "interface_dipole_eV": -1.67, "alignment": "straddling (type I), with the lower conduction edge in BeTe and the higher valence edge in BeTe"}, "standard_errors": {}, "definitions": {"valence_offset_eV": "The film's valence edge less the substrate's.", "conduction_offset_eV": "The film's conduction edge less the substrate's.", "work_of_separation_J_per_m2": "The energy to part the interface into two relaxed slabs, with the film still strained.", "shortest_distance_across_A": "The shortest distance between an atom of the substrate and one of the film.", "interface_dipole_eV": "How far joining raises the film's levels against the substrate's, from where a common vacuum level puts them."}, "search": ["the learned potential PET-MAD, with D3's dispersion, relaxed 32 placings of 2 pairs of endings, and has a work of separation of 0.39 J/m² for this one", "BeTe(100) is made neutral by a partly filled outer plane, and ends, before relaxing and in 2 cells of its face, in Be, Te₂ at 1.4 Å, Be₂ at 2.8 Å", "LiI ends, before relaxing and in one cell of its face, in LiI, LiI at 3.0 Å"], "other_endings": ["in the same DFT with BeTe ending in Te, Be₂ at 1.4 Å, Te₂ at 2.8 Å, which ranks 0.32 J/m² behind: valence offset +0.15 eV, conduction offset +2.73 eV, dipole −0.12 eV and work of separation 0.12 J/m², with a bare ionisation energy of 6.40 eV for BeTe and I–Te nearest across (its joined cell's furthest atom, of Be, moved 0.57 Å)"], "bonding": "shortest distance across 2.39 Å (I–Be, the film's atom first); contacts within 1.17 times their covalent radii and 0.7 Å of both atoms' shortest: I–Be 3.1 per nm² at 2.39–2.49 Å, Li–Te 5.0 per nm² at 2.66–2.84 Å", "structure": {"cell_A": [[-3.992, 11.975, 0.0], [-11.975, -3.992, 0.0], [0.0, 0.0, 51.84]], "symbols": "Be Te Te Be Be Te Te Be Be Te Te Be Be Te Te Be Be Te Te Be Be Te Te Be Be Te Te Be Be Te Te Be Be Te Te Be Be Te Te Be Be Te Te Be Be Te Te Be Be Te Te Be Be Te Te Be Be Te Te Be Be Te Te Be Be Te Te Be Be Te Te Be Be Te Te Be Be Te Te Be Be Te Te Be Be Te Te Be Be Te Te Be Be Te Te Be Be Te Te Be Be Te Te Be Be Te Te Be Be Te Te Be Be Te Te Be Be Te Te Be Be Te Te Be Be Te Te Be Be Te Te Be Be Te Te Be Be Te Te Be Li I Li I Li I Li I Li I Li I Li I Li I Li I Li I Li I Li I Li I Li I Li I Li I Li I Li I Li I Li I Li I Li I Li I Li I Li I Li I Li I Li I Li I Li I Li I Li I Li I Li I Li I Li I Li I Li I Li I Li I Li I Li I Li I Li I Li I Li I Li I Li I Li I Li I Li I Li I Li I Li I Li I Li I Li I Li I Li I Li I Li I Li I Li I", "substrate_atoms": 140, "positions_from_the_learned_potential_A": [[-9.9, 5.99, 6.79], [-9.97, 3.79, 6.55], [-5.99, 4.19, 6.55], [-11.97, 4.0, 8.01], [-7.98, 3.98, 8.01], [-8.0, 5.99, 9.46], [-7.97, 2.0, 9.47], [-9.98, 5.99, 10.87], [-9.98, 2.0, 10.87], [-9.98, 3.99, 12.28], [-5.99, 3.99, 12.28], [-7.98, 0.0, 13.69], [-7.98, 3.99, 13.69], [-7.98, 5.99, 15.1], [-7.98, 2.0, 15.1], [-9.98, 5.99, 16.51], [-9.98, 2.0, 16.51], [-9.98, 3.99, 17.92], [-5.99, 3.99, 17.92], [-7.99, 0.0, 19.33], [-7.99, 3.99, 19.33], [-8.0, 5.99, 20.72], [-8.01, 2.0, 20.72], [-5.99, 1.95, 22.1], [-9.99, 2.07, 22.18], [-10.1, 4.04, 23.64], [-5.94, 3.98, 23.46], [-7.99, 3.91, 24.56], [-9.9, -2.0, 6.79], [-13.97, 7.78, 6.55], [-9.98, 8.18, 6.55], [-11.97, -3.98, 8.01], [-11.97, 7.98, 8.01], [-8.0, -1.99, 9.46], [-11.96, 5.99, 9.47], [-9.98, -2.0, 10.87], [-13.97, 5.99, 10.87], [-13.97, 7.98, 12.28], [-9.98, 7.98, 12.28], [-11.97, 3.99, 13.69], [-11.97, 7.98, 13.69], [-7.98, -2.0, 15.1], [-11.97, 5.99, 15.1], [-9.98, -2.0, 16.51], [-13.97, 5.99, 16.51], [-13.97, 7.98, 17.92], [-9.98, 7.98, 17.92], [-11.98, 4.0, 19.34], [-11.98, 7.98, 19.34], [-7.97, -1.99, 20.73], [-11.97, 5.98, 20.74], [-9.97, 6.01, 22.19], [-13.97, 5.97, 22.15], [-14.03, 8.0, 23.53], [-9.89, 7.99, 23.62], [-11.97, 7.59, 24.48], [-13.89, 2.0, 6.79], [-1.99, 3.79, 6.55], [-9.98, 0.2, 6.55], [-3.99, 4.0, 8.01], [-11.97, -0.01, 8.01], [-11.99, 2.0, 9.46], [-11.96, -2.0, 9.47], [-2.0, 5.99, 10.87], [-2.0, 2.0, 10.87], [-2.0, 3.99, 12.28], [-9.98, 0.0, 12.28], [-11.97, -3.99, 13.69], [-11.97, 0.0, 13.69], [-11.97, 2.0, 15.1], [-11.97, -2.0, 15.1], [-2.0, 5.99, 16.51], [-2.0, 2.0, 16.51], [-2.0, 3.99, 17.92], [-9.98, 0.0, 17.92], [-15.96, 7.98, 19.34], [-11.97, 0.02, 19.34], [-11.99, 2.01, 20.76], [-11.95, -1.98, 20.73], [-9.93, -1.96, 22.15], [-1.98, 1.99, 22.11], [-2.02, 3.95, 23.61], [-9.86, 0.06, 23.58], [-11.9, -0.39, 24.56], [-5.91, 9.98, 6.79], [-5.98, 7.78, 6.55], [-13.97, 4.19, 6.55], [-7.98, 7.99, 8.01], [-3.99, 7.98, 8.01], [-4.01, 9.98, 9.46], [-3.98, 5.99, 9.47], [-5.99, 9.98, 10.87], [-5.99, 5.99, 10.87], [-5.99, 7.98, 12.28], [-13.97, 3.99, 12.28], [-3.99, 3.99, 13.69], [-3.99, 7.98, 13.69], [-3.99, 9.98, 15.1], [-3.99, 5.99, 15.1], [-5.99, 9.98, 16.51], [-5.99, 5.99, 16.51], [-5.99, 7.98, 17.92], [-13.97, 3.99, 17.92], [-3.99, 3.99, 19.33], [-3.99, 7.97, 19.33], [-4.0, 9.95, 20.73], [-3.97, 5.98, 20.73], [-2.0, 5.98, 22.2], [-5.99, 5.98, 22.09], [-6.14, 7.91, 23.57], [-13.9, 3.98, 23.64], [-4.07, 8.38, 24.43], [-5.91, 2.0, 6.79], [-5.98, -0.2, 6.55], [-1.99, 0.2, 6.55], [-7.98, 0.01, 8.01], [-3.99, -0.01, 8.01], [-4.01, 2.0, 9.46], [-7.97, 9.98, 9.47], [-5.99, 2.0, 10.87], [-9.98, 9.98, 10.87], [-5.99, 0.0, 12.28], [-2.0, 0.0, 12.28], [-7.98, 7.98, 13.69], [-3.99, 0.0, 13.69], [-3.99, 2.0, 15.1], [-7.98, 9.98, 15.1], [-5.99, 2.0, 16.51], [-9.98, 9.98, 16.51], [-5.99, 0.0, 17.92], [-2.0, 0.0, 17.92], [-7.99, 7.98, 19.33], [-3.99, -0.01, 19.33], [-3.98, 1.99, 20.7], [-8.01, 9.96, 20.72], [-6.03, 9.93, 22.12], [-6.01, -1.99, 22.19], [-6.1, 0.02, 23.58], [-1.95, -0.04, 23.47], [-4.0, 0.32, 24.49], [-6.44, 6.48, 45.02], [-5.11, 9.13, 45.29], [-5.1, 9.14, 42.36], [-6.44, 6.47, 42.23], [-6.45, 6.48, 39.3], [-5.12, 9.14, 39.3], [-5.12, 9.14, 36.3], [-6.45, 6.48, 36.3], [-6.45, 6.48, 33.3], [-5.12, 9.14, 33.3], [-5.01, 9.12, 30.53], [-6.35, 6.5, 30.39], [-6.13, 7.28, 26.33], [-4.27, 9.52, 26.59], [-7.77, 10.47, 45.02], [-2.45, 1.15, 45.29], [-2.44, 1.16, 42.36], [-7.77, 10.46, 42.23], [-7.78, 10.47, 39.3], [-2.45, 1.15, 39.3], [-2.45, 1.15, 36.3], [-7.78, 10.47, 36.3], [-7.78, 10.47, 33.3], [-2.45, 1.15, 33.3], [-2.52, 1.18, 30.53], [-7.78, 10.56, 30.27], [-4.6, -1.31, 27.61], [-3.74, 1.22, 26.68], [-5.11, 2.48, 45.02], [-3.78, 5.14, 45.29], [-3.77, 5.15, 42.36], [-5.11, 2.48, 42.23], [-5.12, 2.48, 39.3], [-3.78, 5.14, 39.3], [-3.78, 5.14, 36.3], [-5.12, 2.48, 36.3], [-5.12, 2.48, 33.3], [-3.78, 5.14, 33.3], [-3.86, 5.18, 30.39], [-5.15, 2.5, 30.29], [-4.08, 3.67, 25.33], [-3.85, 5.6, 27.15], [-14.42, 3.81, 45.02], [-13.09, 6.47, 45.29], [-13.08, 6.48, 42.36], [-14.42, 3.81, 42.23], [-14.43, 3.81, 39.3], [-13.1, 6.48, 39.3], [-13.1, 6.48, 36.3], [-14.43, 3.81, 36.3], [-14.43, 3.81, 33.3], [-13.1, 6.48, 33.3], [-13.3, 6.49, 30.56], [-14.35, 3.88, 30.22], [-13.86, 3.75, 26.45], [-12.27, 6.46, 26.6], [-15.75, 7.81, 45.02], [-10.43, -1.51, 45.29], [-10.42, -1.5, 42.36], [-15.75, 7.8, 42.23], [-15.76, 7.81, 39.3], [-10.44, -1.51, 39.3], [-10.44, -1.51, 36.3], [-15.76, 7.81, 36.3], [-15.76, 7.81, 33.3], [-10.44, -1.51, 33.3], [-10.39, -1.53, 30.52], [-15.81, 7.84, 30.18], [-0.05, -0.01, 25.33], [-11.71, -1.63, 26.6], [-13.09, -0.18, 45.02], [-11.76, 2.48, 45.29], [-11.75, 2.49, 42.36], [-13.09, -0.18, 42.23], [-13.1, -0.18, 39.3], [-11.77, 2.48, 39.3], [-11.77, 2.48, 36.3], [-13.1, -0.18, 36.3], [-13.1, -0.18, 33.3], [-11.77, 2.48, 33.3], [-11.72, 2.52, 30.34], [-13.17, -0.2, 30.28], [-13.4, 0.34, 27.61], [-11.6, 2.35, 27.18], [-10.43, 5.15, 45.02], [-9.1, 7.8, 45.29], [-9.09, 7.81, 42.36], [-10.43, 5.14, 42.23], [-10.44, 5.14, 39.3], [-9.11, 7.81, 39.3], [-9.11, 7.81, 36.3], [-10.44, 5.14, 36.3], [-10.44, 5.14, 33.3], [-9.11, 7.81, 33.3], [-8.89, 7.74, 30.37], [-10.32, 5.12, 30.19], [-10.12, 4.8, 27.4], [-8.57, 7.87, 27.41], [-11.76, 9.14, 45.02], [-6.44, -0.18, 45.29], [-6.43, -0.17, 42.36], [-11.76, 9.13, 42.23], [-11.77, 9.14, 39.3], [-6.45, -0.18, 39.3], [-6.45, -0.18, 36.3], [-11.77, 9.14, 36.3], [-11.77, 9.14, 33.3], [-6.45, -0.18, 33.3], [-6.6, -0.04, 30.29], [-11.81, 8.95, 30.41], [-11.18, 8.67, 27.77], [-7.24, -0.68, 27.38], [-9.1, 1.15, 45.02], [-7.77, 3.81, 45.29], [-7.76, 3.82, 42.36], [-9.1, 1.15, 42.23], [-9.11, 1.15, 39.3], [-7.78, 3.81, 39.3], [-7.78, 3.81, 36.3], [-9.11, 1.15, 36.3], [-9.11, 1.15, 33.3], [-7.78, 3.81, 33.3], [-7.72, 3.76, 30.53], [-9.18, 1.13, 30.38], [-9.0, 0.97, 26.12], [-7.7, 3.51, 26.9]], "relaxed_positions_A": [[-9.9, 5.99, 6.79], [-9.97, 3.79, 6.55], [-5.99, 4.19, 6.55], [-11.97, 4.0, 8.01], [-7.98, 3.98, 8.01], [-8.0, 5.99, 9.46], [-7.97, 2.0, 9.47], [-9.98, 5.99, 10.87], [-9.98, 2.0, 10.87], [-9.98, 3.99, 12.28], [-5.99, 3.99, 12.28], [-7.98, 0.0, 13.69], [-7.98, 3.99, 13.69], [-7.98, 5.99, 15.1], [-7.98, 2.0, 15.1], [-9.98, 5.99, 16.51], [-9.98, 2.0, 16.51], [-9.98, 3.99, 17.92], [-5.99, 3.99, 17.92], [-7.99, 0.01, 19.33], [-7.99, 4.0, 19.32], [-8.0, 5.99, 20.73], [-8.0, 2.01, 20.73], [-5.98, 1.99, 22.09], [-9.99, 2.07, 22.18], [-10.1, 4.05, 23.67], [-5.93, 4.01, 23.48], [-7.97, 3.94, 24.56], [-9.9, -2.0, 6.79], [-13.97, 7.78, 6.55], [-9.98, 8.18, 6.55], [-11.97, -3.98, 8.01], [-11.97, 7.98, 8.01], [-8.0, -1.99, 9.46], [-11.96, 5.99, 9.47], [-9.98, -2.0, 10.87], [-13.97, 5.99, 10.87], [-13.97, 7.98, 12.28], [-9.98, 7.98, 12.28], [-11.97, 3.99, 13.69], [-11.97, 7.98, 13.69], [-7.98, -2.0, 15.1], [-11.97, 5.99, 15.1], [-9.98, -2.0, 16.51], [-13.97, 5.99, 16.51], [-13.97, 7.98, 17.92], [-9.98, 7.98, 17.92], [-11.98, 4.0, 19.34], [-11.98, 7.98, 19.34], [-7.97, -1.98, 20.73], [-11.97, 5.99, 20.75], [-9.97, 6.01, 22.2], [-13.98, 5.99, 22.14], [-14.05, 8.02, 23.52], [-9.89, 8.01, 23.65], [-11.99, 7.6, 24.47], [-13.89, 2.0, 6.79], [-1.99, 3.79, 6.55], [-9.98, 0.2, 6.55], [-3.99, 4.0, 8.01], [-11.97, -0.01, 8.01], [-11.99, 2.0, 9.46], [-11.96, -2.0, 9.47], [-2.0, 5.99, 10.87], [-2.0, 2.0, 10.87], [-2.0, 3.99, 12.28], [-9.98, 0.0, 12.28], [-11.97, -3.99, 13.69], [-11.97, 0.0, 13.69], [-11.97, 2.0, 15.1], [-11.97, -2.0, 15.1], [-2.0, 5.99, 16.51], [-2.0, 2.0, 16.51], [-2.0, 3.99, 17.92], [-9.98, 0.0, 17.92], [-15.96, 7.99, 19.33], [-11.97, 0.03, 19.33], [-11.98, 2.02, 20.77], [-11.96, -1.97, 20.73], [-9.94, -1.95, 22.12], [-1.97, 2.01, 22.12], [-2.0, 3.97, 23.65], [-9.87, 0.06, 23.57], [-11.88, -0.37, 24.62], [-5.91, 9.98, 6.79], [-5.98, 7.78, 6.55], [-13.97, 4.19, 6.55], [-7.98, 7.99, 8.01], [-3.99, 7.98, 8.01], [-4.01, 9.98, 9.46], [-3.98, 5.99, 9.47], [-5.99, 9.98, 10.87], [-5.99, 5.99, 10.87], [-5.99, 7.98, 12.28], [-13.97, 3.99, 12.28], [-3.99, 3.99, 13.69], [-3.99, 7.98, 13.69], [-3.99, 9.98, 15.1], [-3.99, 5.99, 15.1], [-5.99, 9.98, 16.51], [-5.99, 5.99, 16.51], [-5.99, 7.98, 17.92], [-13.97, 3.99, 17.92], [-3.99, 4.0, 19.32], [-3.98, 7.97, 19.32], [-4.0, 9.96, 20.73], [-3.97, 5.98, 20.74], [-2.0, 5.99, 22.2], [-5.98, 6.0, 22.07], [-6.15, 7.93, 23.56], [-13.91, 3.99, 23.66], [-4.07, 8.41, 24.41], [-5.91, 2.0, 6.79], [-5.98, -0.2, 6.55], [-1.99, 0.2, 6.55], [-7.98, 0.01, 8.01], [-3.99, -0.01, 8.01], [-4.01, 2.0, 9.46], [-7.97, 9.98, 9.47], [-5.99, 2.0, 10.87], [-9.98, 9.98, 10.87], [-5.99, 0.0, 12.28], [-2.0, 0.0, 12.28], [-7.98, 7.98, 13.69], [-3.99, 0.0, 13.69], [-3.99, 2.0, 15.1], [-7.98, 9.98, 15.1], [-5.99, 2.0, 16.51], [-9.98, 9.98, 16.51], [-5.99, 0.0, 17.92], [-2.0, 0.0, 17.92], [-7.99, 7.98, 19.32], [-3.99, -0.0, 19.33], [-3.97, 2.01, 20.72], [-8.02, 9.97, 20.73], [-6.03, 9.95, 22.1], [-6.01, -2.02, 22.18], [-6.03, 0.04, 23.57], [-1.92, -0.03, 23.48], [-3.94, 0.31, 24.52], [-6.46, 6.45, 45.12], [-5.13, 9.11, 45.39], [-5.12, 9.11, 42.45], [-6.46, 6.45, 42.32], [-6.47, 6.45, 39.4], [-5.14, 9.11, 39.4], [-5.14, 9.11, 36.4], [-6.47, 6.45, 36.4], [-6.47, 6.45, 33.4], [-5.14, 9.11, 33.4], [-5.04, 9.11, 30.56], [-6.37, 6.47, 30.51], [-6.12, 7.26, 26.29], [-4.3, 9.51, 26.64], [-7.79, 10.44, 45.12], [-2.47, 1.12, 45.39], [-2.46, 1.13, 42.45], [-7.79, 10.44, 42.32], [-7.8, 10.44, 39.4], [-2.48, 1.12, 39.4], [-2.48, 1.12, 36.4], [-7.8, 10.44, 36.4], [-7.8, 10.44, 33.4], [-2.48, 1.12, 33.4], [-2.52, 1.16, 30.57], [-7.77, 10.53, 30.34], [-4.53, -1.36, 27.63], [-3.71, 1.2, 26.73], [-5.13, 2.46, 45.12], [-3.8, 5.11, 45.39], [-3.79, 5.12, 42.45], [-5.13, 2.45, 42.32], [-5.14, 2.46, 39.4], [-3.81, 5.12, 39.4], [-3.81, 5.12, 36.4], [-5.14, 2.46, 36.4], [-5.14, 2.46, 33.4], [-3.81, 5.12, 33.4], [-3.88, 5.15, 30.34], [-5.18, 2.47, 30.37], [-4.08, 3.66, 25.36], [-3.93, 5.55, 27.27], [-14.45, 3.79, 45.12], [-13.12, 6.44, 45.39], [-13.1, 6.45, 42.45], [-14.45, 3.78, 42.32], [-14.45, 3.79, 39.4], [-13.12, 6.45, 39.4], [-13.12, 6.45, 36.4], [-14.45, 3.79, 36.4], [-14.45, 3.79, 33.4], [-13.12, 6.45, 33.4], [-13.24, 6.44, 30.58], [-14.4, 3.87, 30.35], [-13.95, 3.74, 26.48], [-12.32, 6.5, 26.64], [-15.78, 7.78, 45.12], [-10.46, -1.54, 45.39], [-10.44, -1.53, 42.45], [-15.78, 7.78, 42.32], [-15.78, 7.78, 39.4], [-10.46, -1.54, 39.4], [-10.46, -1.54, 36.4], [-15.78, 7.78, 36.4], [-15.78, 7.78, 33.4], [-10.46, -1.54, 33.4], [-10.43, -1.54, 30.54], [-15.8, 7.83, 30.28], [-0.03, -0.0, 25.37], [-11.64, -1.62, 26.67], [-13.12, -0.2, 45.12], [-11.79, 2.45, 45.39], [-11.77, 2.46, 42.45], [-13.12, -0.21, 42.32], [-13.12, -0.21, 39.4], [-11.79, 2.46, 39.4], [-11.79, 2.46, 36.4], [-13.12, -0.21, 36.4], [-13.12, -0.21, 33.4], [-11.79, 2.46, 33.4], [-11.74, 2.52, 30.18], [-13.21, -0.23, 30.34], [-13.43, 0.28, 27.61], [-11.74, 2.38, 27.28], [-10.45, 5.12, 45.12], [-9.12, 7.77, 45.39], [-9.11, 7.78, 42.45], [-10.46, 5.11, 42.32], [-10.46, 5.12, 39.4], [-9.13, 7.78, 39.4], [-9.13, 7.78, 36.4], [-10.46, 5.12, 36.4], [-10.46, 5.12, 33.4], [-9.13, 7.78, 33.4], [-8.91, 7.68, 30.37], [-10.34, 5.1, 30.2], [-10.19, 4.7, 27.11], [-8.53, 7.83, 27.46], [-11.78, 9.11, 45.12], [-6.46, -0.21, 45.39], [-6.45, -0.2, 42.45], [-11.79, 9.11, 42.32], [-11.79, 9.11, 39.4], [-6.47, -0.21, 39.4], [-6.47, -0.21, 36.4], [-11.79, 9.11, 36.4], [-11.79, 9.11, 33.4], [-6.47, -0.21, 33.4], [-6.63, -0.05, 30.3], [-11.81, 8.92, 30.49], [-11.14, 8.61, 27.81], [-7.18, -0.73, 27.5], [-9.12, 1.13, 45.12], [-7.79, 3.78, 45.39], [-7.78, 3.79, 42.45], [-9.12, 1.12, 42.32], [-9.13, 1.12, 39.4], [-7.8, 3.79, 39.4], [-7.8, 3.79, 36.4], [-9.13, 1.12, 36.4], [-9.13, 1.12, 33.4], [-7.8, 3.79, 33.4], [-7.76, 3.75, 30.54], [-9.22, 1.1, 30.47], [-7.96, 0.71, 25.4], [-7.72, 3.4, 26.88]], "largest_force_eV_per_A": 0.028}, "notes_on_the_results": {"warnings": ["BeTe's bare levels, and so the dipole, are those of its partly filled plane, and may be far from a real surface's. So may the line-up, where the crystals hardly bond.", "The joined cell has rearranged, moving an atom of Li in LiI by 2.6 Å, and another search could end elsewhere.", "The crystals have begun to react or mix, and the values include that. These atoms have lost at least half of their shortest bonds to their own crystal, and are bonded to the other: 2 I of LiI (from Li to Be) and 3 Li of LiI (from I to Te).", "Alone, the slab of BeTe has rearranged, moving an atom of Be by 2.0 Å. Its bare levels are that slab's, and the work is measured against it."]}, "run_times": ["structure search with the learned potential PET-MAD and D3 (266 atoms): 693 s on 16 vCPUs (AMD EPYC).", "r²SCAN+rVV10 potentials and edges of a bulk crystal in our DFT code, 2 runs (2 atoms): 4 s each on 16 vCPUs (AMD EPYC).", "HSE06 band edges of a bulk crystal in our DFT code, 2 runs (2 atoms): 6 s each on 16 vCPUs (AMD EPYC, Intel Xeon).", "r²SCAN+rVV10 relaxation of a slab in our DFT code, 5 runs (126 to 266 atoms): 74 to 1,552 s each on 16 vCPUs (Intel Xeon).", "r²SCAN+rVV10 single point of a slab in our DFT code, 5 runs (126 to 266 atoms): 73 to 633 s each on 16 vCPUs (Intel Xeon)."]}